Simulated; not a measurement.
{"formula": "La3AuSiSe7", "space_group": "P6_3", "property": "Bader charges", "method": {"name": "r²SCAN+rVV10, with Bader's analysis of the density", "program": "our DFT code", "known_error": "In our tests on over 100 crystals, our DFT code's and VASP's mean charges of an element differed by 0.01 e in the median, and by about 0.3 e at most, in perchlorates, where our DFT code's match a calculation with all the electrons."}, "notes": ["Sites are numbered by element in the order of the structure's list, and are given only where an element's atoms differ by 0.05 e or more.", "A Bader charge is not an oxidation state: in a salt it's usually smaller, and in an alloy it also counts how the atoms share the space.", "Our own script averages the atoms' charges, and gives any maximum of the density on a bond between two like atoms of a non-metal or metalloid to those atoms.", "The values leave out spin–orbit coupling.", "The remaining notes are on the crystal's structure and ground state.", "The gap in r²SCAN+rVV10 is typically 20 to 30% too narrow, by our tests."], "values": {"mean_charges_e": {"La": 1.86, "Au": -0.15, "Si": 2.24, "Se": -1.09}, "charges_of_unlike_sites_e": {"Se1": -1.24, "Se2": -0.96, "Se3": -1.19}, "mean_basin_volumes_Å3": {"La": 21.6, "Au": 21.7, "Si": 7.9, "Se": 30.5}}, "structure": {"cell": {"a": 10.784, "c": 6.115}, "sites": [["La", "6c", 0.1262, 0.3567, 0], ["Au", "2a", 0, 0, 0.4749], ["Si", "2b", "1/3", "2/3", 0.5894], ["Se", "2b", "1/3", "2/3", 0.2213], ["Se", "6c", 0.0935, 0.2671, 0.4873], ["Se", "6c", 0.1098, 0.5851, 0.7333]], "relaxed_in": "r²SCAN+rVV10", "starting_structure": "a guess, made by putting other elements into another crystal's structure, and relaxing or resizing it with learned potentials"}, "ground_state": {"method": "r²SCAN+rVV10", "program": "our DFT code", "energy_above_hull_meV_per_atom": 0, "magnetic_order": "none"}, "run_times": {"this_property": ["Our DFT code, r²SCAN+rVV10 single point with Bader charges (24 atoms, 96 k-points): 32 s on 16 vCPUs (AMD EPYC)."]}}